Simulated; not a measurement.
{"property": "local vibrational modes of a defect", "host": "wurtzite GaN", "formula": "GaN", "defect": "Be on a site of Ga paired with a vacancy of N", "symbol": "Be_Ga–v_N", "charge": "0", "space_group_of_the_host": "P6_3mc", "series": ["Local modes of Be on a site of Ga paired with another defect, in wurtzite GaN", "Local modes of Be_Ga–v_N in wurtzite GaN, by charge", "Local modes of Be_Ga–v_N(0) across hosts"], "method": "Every value is calculated by DFT, and not measured, in the plane-wave PAW program VASP 6.6.1, and is in the meta-GGA r²SCAN unless it's under another method's name. The cell has 72 sites, on the lattice of r²SCAN in our DFT code, with one mean-value k-point, a cutoff of 500 eV and the PAW files Be, Ga_d_GW and N_GW_new. Each run began with a rough one in PBEsol. The form and spin that it starts from were the lowest at this charge in HSE06, in a search of many sites, shapes and spins in our DFT code, on an earlier build, in which this charge is stable for some Fermi levels. That leaves out states whose carrier spreads into the host's bands. Such a search misses a lower form in about 4% of cases. r²SCAN relaxed that start, and moved the light atom (Be#1) by ±0.02 Å along three axes. The other force constants began as the perfect supercell's in r²SCAN, with guessed springs for new bonds. Those that a local mode needs were then calculated, by further moves along it, until at least 95% of it lay along calculated moves. That analysis is by our own code. To compare methods, the screened hybrid HSE06 and the GGAs PBEsol and RPBE were each set to relax the defect in that cell, and to move it there along the highest of those modes, up to three (only the highest of a degenerate set), allowing for a small change in their shape. All keep that one lattice. Each method's own would change its values. There is no dispersion term, spin–orbit coupling, temperature or zero-point expansion of the lattice.", "lab_check": "For modes of heavier atoms, r²SCAN passed a check against 45 measured lines in semiconductors, with none in an oxide. It found no mode for one. Its harmonic values of the rest were 2.0% off on average and 9% at worst, and its changes between defects in one host were 8% off, with the right sign in 269 of the 270 that were over 3%. HSE06 was about 2% off, and PBEsol and RPBE 3 to 4% too low. Over both H and heavier atoms, 45 isotope shifts were 4.6% off. Most of the measured lines were read in abstracts, reviews and tables, and no mode in a gap of the host's bands was among them.", "known_error": "In 95 defects in oxides, nitrides and other crystals with wide gaps, a cell of about twice this size changed local modes by 0.5% on average and 2.6% at most, but for one that relaxed otherwise. A 2×2×2 k-mesh changed those of about 120 defects by 0.2% on average and 3% at most. Harder PAW files at 950 eV changed 115 defects' modes by 0.5% on average and 7% at most. Moving every atom changed three defects' by at most 0.2%. A mode near a band's edge can count as local in one cell and not in another, and one can be missed if it's weakly localised, above all in a gap, or if it lies mostly on a displaced neighbour. Under 1,000 cm⁻¹ HSE06's values, which come from its forces, are now and then rough. ", "definitions": "A local mode here lies outside the perfect crystal's phonon bands (over 1% above their top, or in a gap and 2.5% clear of them), and has at least 30% of its kinetic energy on the light atoms and their neighbours. The defect's other atoms may have modes of their own, which are given apart, and only where they were calculated and lie over 2% above the bands. The point group is that of the atoms within about 3 Å of the defect, to 0.05 Å. Modes that it makes degenerate are given as one, at their mean, since the cell's shape and its k-points can split them, and can lower the point group too. Wavenumbers are harmonic unless they're called anharmonic, and are for each element's commonest isotope. Whether a mode shows in infrared absorption or Raman scattering isn't calculated. A light atom's force constants and own wavenumbers are with every other atom held, along its three principal axes, and aren't lines of a spectrum. Its quartiles are those of the wavenumbers among which its kinetic energy along that axis is shared once all atoms move. Inside the host's bands these are rough, since they rest mostly on the perfect crystal's force constants, and are no sharp lines. A small v is a vacancy.", "structure_in_r²SCAN": {"shape": "One Be lies 0.46 Å from a 4-fold site of Ga, with 3 N at 1.71 Å. A 4-fold site of N is empty, 2.41 Å from the Be.", "point_group": "C3v", "atoms_Å": {"Be#1": "0.000 0.000 0.000", "N#2": "1.472 -0.847 -0.163", "N#3": "-1.469 -0.851 -0.164", "N#4": "0.001 1.703 -0.164"}, "largest_force_left_eV/Å": 0.003}, "electrons_in_r²SCAN": {"net_spin_μB": 0, "least_gap_within_one_spin_at_the_k_point_eV": 3.02, "energies_of_other_net_spins_above_it_unrelaxed_eV": {"2 μB": 2.67}}, "top_of_the_host's_phonon_bands_in_r²SCAN": "742 cm⁻¹, from the force constants of a perfect cell of 156 sites. Those lack the long-range field of the longest longitudinal optical waves, which may lie higher, or in a gap. Without that field a gap among the optical bands can also close, and a mode in it then isn't listed.", "local_modes": [{"r²SCAN_wavenumber_cm⁻¹": 781, "degeneracy": 2, "split_in_this_cell_into_cm⁻¹": [785, 778], "lies": "5% above the host's phonon bands, but so near them that the longest longitudinal optical waves, which the cell lacks, may reach it", "shares_of_its_kinetic_energy": {"Be#1": 0.51, "N#2": 0.11, "N#3": 0.1, "N#4": 0.1}, "by_method_cm⁻¹": {"r²SCAN": 785, "HSE06": 788, "PBEsol": 776, "RPBE": 809}, "methods'_range_as_%_of_their_mean": 4.1}, {"r²SCAN_wavenumber_cm⁻¹": 456, "degeneracy": 2, "split_in_this_cell_into_cm⁻¹": [457, 455], "lies": "in the gap between the host's phonon bands, from 342 to 538 cm⁻¹", "shares_of_its_kinetic_energy": {"Be#1": 0.23, "N#2": 0.18, "N#3": 0.18, "N#4": 0.17}, "by_method_cm⁻¹": {"r²SCAN": 457, "HSE06": 456, "PBEsol": 441, "RPBE": 444}, "methods'_range_as_%_of_their_mean": 3.6}, {"r²SCAN_wavenumber_cm⁻¹": 446, "degeneracy": 1, "lies": "in the gap between the host's phonon bands, from 342 to 538 cm⁻¹", "shares_of_its_kinetic_energy": {"Be#1": 0.68, "N#4": 0.06, "N#3": 0.05, "N#2": 0.04}, "moves_for_a_longest_of_1": {"Be#1": "0.01 -0.04 1.00", "N#2": "-0.03 0.01 0.20", "N#3": "0.04 0.01 0.21", "N#4": "0.00 -0.08 0.22"}, "direction_of_Be#1's_move": "2° from the c axis", "by_method_cm⁻¹": {"r²SCAN": 446, "HSE06": 446, "PBEsol": 424, "RPBE": 427}, "methods'_range_as_%_of_their_mean": 5.2}], "light_atoms_in_r²SCAN": [{"atom": "Be#1", "neighbours_Å": {"N#3": 1.706, "N#2": 1.706, "N#4": 1.711}, "principal_axes": [{"axis": "-1.00 -0.01 0.00", "force_constant_eV/Å²": 14.7, "own_wavenumber_cm⁻¹": 667, "quartiles_cm⁻¹": [460, 780, 780]}, {"axis": "-0.01 1.00 0.00", "force_constant_eV/Å²": 14.4, "own_wavenumber_cm⁻¹": 660, "quartiles_cm⁻¹": [460, 720, 780]}, {"axis": "0.00 0.00 -1.00", "force_constant_eV/Å²": 7.48, "own_wavenumber_cm⁻¹": 475, "quartiles_cm⁻¹": [450, 450, 450]}]}], "bonds_by_method_Å": {"mean from Be#1 to N#3, N#2 and N#4": {"r²SCAN": 1.708, "HSE06": 1.713, "PBEsol": 1.713, "RPBE": 1.696}}, "host_crystal": {"primitive_cell_Å": ["3.1839 0.0000 0.0000", "-1.5920 2.7574 0.0000", "0.0000 0.0000 5.1846"], "supercell_matrices": {"72 sites": [[-2, 1, 1], [2, -1, 1], [3, 3, 1]]}}, "run_times": ["r²SCAN relaxation, force constants and local modes, in VASP, in the small cell (71 atoms): 2,603 s on 16 vCPUs (Intel Xeon).", "HSE06 relaxation and displacements, in VASP, in the small cell (71 atoms): 2,564 s on 32 vCPUs (AMD EPYC).", "PBEsol relaxation and displacements, in VASP, in the small cell (71 atoms): 397 s on 16 vCPUs (AMD EPYC).", "RPBE relaxation and displacements, in VASP, in the small cell (71 atoms): 689 s on 16 vCPUs (AMD EPYC).", "r²SCAN single point at another spin, in VASP, in the small cell (71 atoms): 238 s on 16 vCPUs (Intel Xeon)."]}